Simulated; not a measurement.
{"film": "amorphous In–Nb oxide (In:Nb = 5:1)", "defect": "an oxygen vacancy", "series": "Oxygen vacancies in amorphous In–Nb oxide (In:Nb = 5:1), from site to site", "method": "Plane-wave PAW DFT in our DFT code, at the one k-point (¼, ¼, ¼) and at the film's own fixed lattice. r²SCAN found the structures, with the middle of a smooth cutoff at 330 eV in the searches and then at 540 eV. HSE06, DD-PBE0 and HISS are single points at those structures, at 510 eV. DD-PBE0 has 1/ε∞ = 0.242 of exact exchange, by the film's calculated ε∞, and HISS is a double range-separated hybrid. An even number of electrons was relaxed without spin, and then tested for a lower magnetic state in r²SCAN, but in the hybrids' single points only at saddles with a narrow gap, and where Nb has about a fifth or more of r²SCAN's highest filled level. \"HSE06, relaxed\" is no single point, but has each structure converged again in HSE06. At each charge DFT relaxed starting structures about the site, and for a full shell that stayed there a learned potential proposed more. The lowest form at the site was taken, which needn't be the lowest in the cell. Where hops were searched, it then settled, step by step, into any lower minimum that it reaches with its electrons kept, either over less than 0.2 eV or, if that minimum is no hop away, by a way no higher than its lowest hop. Values are for the settled form unless they say otherwise. No search was made for single electrons on one or two Nb ions, which r²SCAN may not hold. A vacancy lies at that O site of the perfect film which is left over when all O are matched to those by the least movement, so it can move while trapped electrons stay on some of the same metals. An ionised one often settles at another site, and its main level then includes that move. Annealing, which wasn't done, would let an ionised one find lower sites and the glass close up further about it, and so raise its levels. Where no other start held two electrons, some moved metals or an O by 1 to 3 Å to make room for them, and how fast such a form arises is unknown. A hop moves an O or H by over 1.5 Å to another site, or changes what an H is bonded to. It keeps any trapped electrons at every minimum and saddle on its way, and in r²SCAN has a barrier back of at least 0.15 eV. Its barrier is r²SCAN's highest saddle over the start, with no zero-point energy or correction for images. Where it has several, those within 0.1 eV of that one were tested too, and some lower ones, as where its prefactor is large. Its rate adds the waiting time over any of them that lengthens the wait by a quarter or more in some method. An untested one may still be the slowest. A rate is along that one way, and counts no time in any minimum but the start. A hop's end may fall further. A single hop may be undone, so these aren't the activation energies of diffusion. Climbing-image nudged elastic bands (NEBs) ran towards the likeliest neighbouring minima. A saddle was sought at each hump, and any that converged was relaxed down both sides, until saddles, or NEBs with no hump, joined the two ends, or a few rounds had run. The lowest hops found are given, with each sort of end in turn. Rates are from harmonic transition-state theory with quantum modes and no thermal expansion, times Skodje and Truhlar's tunnelling factor for a parabolic barrier. A prefactor is one saddle's rate divided by exp(−barrier/kT), so it includes the zero-point energy, which the barrier leaves out. Every method's rate has r²SCAN's prefactor, in which any other mode within 15 cm⁻¹ of zero counts as 15. The modes are the whole cell's, at the lower cutoff. Structures and charges are r²SCAN's. A metal counts as bonded to O and to H within 2.65 and 2.45 Å for In and 2.65 and 2.35 Å for Nb. A bond to O is broken or made if it passes that by 0.15 Å on both sides. Coordinates are in Å from the O, the vacant site, the H or the middle of two H.", "film's_making": "The film is modelled by 6 cubic and periodic cells of 160 atoms, with no surface and no hydrogen of their own. They're fully oxidised (In at +3, Nb at +5), so no cation dopes them, and they have no carriers. A learned potential cooled each from a melt, at 30 K/ps from 1,900 to 700 K, at no pressure. Its cations began mixed at random, and cells so small can't show whether they would separate. r²SCAN relaxed the cells to zero pressure, though a cube keeps a shear stress, mostly of 1 to 2 GPa, and aged them: it put a vacancy (neutral, and +2) or a proton at each O, or a hydride beside each metal atom, relaxed, undid that and relaxed again, and kept forms that were over 0.04 eV lower with no O–O or metal–metal bond. A wider search can still find lower ones. A sputtered or ALD film isn't made so, and its structure may differ.", "known_errors": "A random sample of defects was repeated, across some tens of amorphous oxides of In or Sn with various other cations. At the same structures, 55 r²SCAN barriers differed in VASP by 0.04 eV (root mean square; 5% of their mean). Against the RPA at the same structures, 227 barriers differed by 14% of their mean in r²SCAN, 8% in HSE06, 7% in DD-PBE0 and 18% in HISS (root mean squares). On average r²SCAN's were 7% lower, and HISS's 7% higher. The following tests are of the same methods in amorphous In–Ga–Zn oxides, and not in this film. At 34 sites r²SCAN's search was repeated with twice the effort and another seed. Of their 50 lowest barriers, 37 stayed within 0.05 eV. The rest moved by a median of 24%, and three several-fold, mostly as the defect began in another form. At the full cutoff and with opposite finite differences, 12 hops' r²SCAN prefactors moved by 0.08 of a decade (root mean square; 20%), but the harmonic approximation itself wasn't tested. Converged again in cells eight times as large, in r²SCAN at the lower cutoff, 61 barriers moved by 0.10 eV (root mean square; 12% of their mean), and most where the defect rearranges the film widely. Nine more had saddles whose filled level lay over r²SCAN's conduction edge or within 0.3 eV of it, and at least four of those ionised. Even with their electrons kept at the defect, the nine fell by 25% on average (17% in HSE06 at those structures), and two by over 75%. ", "lab_check": "Nothing that this method gives for defects in this film has been checked against measurements. Against six measured amorphous oxides with Sn or Mg, HSE06's gaps were on average 31% too narrow, and HISS's and DD-PBE0's 12 and 15% off (root mean squares). What follows is of the same method in oxides of In, Ga and Zn alone. We found no measured barrier or rate that is known to be this defect's, so these values are unchecked. Models of films' anneals and transistors' drift that were built on like calculations have missed their tests against measurements.", "cell": {"atoms": "In50 Nb10 O100", "side_Å": 13.0, "film's_density_g/cm³": 6.45}, "site": "cell 3, site 82 (InNb), an O that was chosen at random, apart from its cell's others, but its defect then led to a lower form of the cell, in which it needn't be a typical one", "charges": [{"charge": "+2", "start": {"vacant_O_site_in_the_perfect_film": {"its_metals_(and_how_many_O_each_has)": "Nb at 1.79 Å (6 O), In at 2.20 Å (5 O)", "Bader_charge_e": -1.09, "electron's_potential_energy_over_the_mean_at_O_eV": -0.15}}, "search": "11 relaxations at neighbouring places, 10 NEBs and 12 saddles", "hops": [{"hop": "the vacancy moves", "saddles_on_the_way": 1, "film's_change": {"furthest_move": "O by 2.00 Å", "move_over_0.5_Å": "15 O, 5 In and 1 Nb", "bonds_broken": "12 In–O", "bonds_made": "7 In–O and 1 Nb–O"}, "saddle": {"its_unstable_mode_moves_most": "O", "moving_O's_metals": "Nb at 1.91 Å (5 O), In at 2.21 Å (6 O), In at 2.47 Å (6 O)", "atoms_within_3.5_Å_of_the_moving_O_xyz": "O 0.00 0.00 0.00; Nb 1.42 0.34 -1.22; In -1.70 -0.15 1.41; In 0.56 -2.39 0.27; O 2.21 -1.22 -0.32; O -2.61 -0.65 -0.47; O -1.56 2.04 0.99; In -1.79 0.24 -2.08; O 0.22 0.32 -2.81; O -0.97 -2.17 1.67; O 2.06 1.99 -0.74; O 0.95 2.17 1.85; In 1.29 0.45 2.84; O -0.48 -2.74 -1.53; O 1.62 -1.57 2.36", "imaginary_wavenumber_cm⁻¹": 54}, "end": {"metals_about_the_emptied_site": "In3Nb"}, "end_over_the_start_eV": {"r²SCAN": -0.24, "HSE06": -0.31, "DD-PBE0": -0.3, "HISS": -0.28, "HSE06, relaxed": -0.34}, "barrier_eV": {"r²SCAN": 0.87, "HSE06": 0.97, "DD-PBE0": 0.97, "HISS": 1.19, "HSE06, relaxed": 0.95}, "barrier's_range_across_methods": {"eV": 0.32, "percent_of_their_mean": 32}, "zero-point_change_eV": -0.07, "rates": {"100 °C": {"prefactor_THz": 610.0, "log10_of_the_rate_per_second": {"r²SCAN": 3.0, "HSE06": 1.7, "DD-PBE0": 1.7, "HISS": -1.3, "HSE06, relaxed": 2.0}, "range_in_decades": 4.3}, "250 °C": {"prefactor_THz": 490.0, "log10_of_the_rate_per_second": {"r²SCAN": 6.3, "HSE06": 5.3, "DD-PBE0": 5.4, "HISS": 3.2, "HSE06, relaxed": 5.5}, "range_in_decades": 3.1}, "400 °C": {"prefactor_THz": 450.0, "log10_of_the_rate_per_second": {"r²SCAN": 8.1, "HSE06": 7.4, "DD-PBE0": 7.4, "HISS": 5.8, "HSE06, relaxed": 7.5}, "range_in_decades": 2.4}}}, {"hop": "the vacancy moves", "saddles_on_the_way": 1, "film's_change": {"furthest_move": "O by 2.65 Å", "move_over_0.5_Å": "9 O, 3 In and 1 Nb", "bonds_broken": "8 In–O and 1 Nb–O", "bonds_made": "4 In–O"}, "saddle": {"its_unstable_mode_moves_most": "O", "moving_O's_metals": "Nb at 1.81 Å (5 O), In at 2.15 Å (5 O)", "atoms_within_3.5_Å_of_the_moving_O_xyz": "O 0.00 0.00 0.00; Nb 1.09 0.06 -1.45; In -1.24 0.73 1.60; O 2.16 -1.31 -0.47; O -0.36 0.38 -2.71; O -2.76 -0.11 0.42; O 0.57 1.62 2.29; In 1.26 -2.72 0.81; O 2.56 1.28 -1.26; O 2.92 0.40 1.42; O 0.33 -2.18 2.57", "imaginary_wavenumber_cm⁻¹": 61}, "end": {"metals_about_the_emptied_site": "In2Nb2"}, "end_over_the_start_eV": {"r²SCAN": 0.9, "HSE06": 0.99, "DD-PBE0": 0.99, "HISS": 1.19, "HSE06, relaxed": 0.98}, "barrier_eV": {"r²SCAN": 1.13, "HSE06": 1.28, "DD-PBE0": 1.27, "HISS": 1.48, "HSE06, relaxed": 1.31}, "barrier's_range_across_methods": {"eV": 0.34, "percent_of_their_mean": 26}, "zero-point_change_eV": -0.05, "rates": {"100 °C": {"prefactor_THz": 19.0, "log10_of_the_rate_per_second": {"r²SCAN": -2.1, "HSE06": -4.0, "DD-PBE0": -3.9, "HISS": -6.7, "HSE06, relaxed": -4.4}, "range_in_decades": 4.6}, "250 °C": {"prefactor_THz": 16.0, "log10_of_the_rate_per_second": {"r²SCAN": 2.3, "HSE06": 0.9, "DD-PBE0": 0.9, "HISS": -1.0, "HSE06, relaxed": 0.6}, "range_in_decades": 3.3}, "400 °C": {"prefactor_THz": 15.0, "log10_of_the_rate_per_second": {"r²SCAN": 4.7, "HSE06": 3.6, "DD-PBE0": 3.6, "HISS": 2.1, "HSE06, relaxed": 3.4}, "range_in_decades": 2.5}}}, {"hop": "the vacancy moves", "saddles_on_the_way": 1, "film's_change": {"furthest_move": "O by 2.60 Å", "move_over_0.5_Å": "7 O, 5 In and 1 Nb", "bonds_broken": "9 In–O", "bonds_made": "6 In–O"}, "saddle": {"its_unstable_mode_moves_most": "O", "moving_O's_metals": "Nb at 1.82 Å (5 O), In at 2.32 Å (6 O)", "atoms_within_3.5_Å_of_the_moving_O_xyz": "O 0.00 0.00 0.00; Nb 0.02 0.41 1.77; In 0.00 -1.11 -2.03; In -0.74 2.45 -0.85; O -0.83 0.94 -2.46; O -1.44 -2.14 -1.02; O 1.35 2.09 -1.24; O 1.84 1.43 1.57; O -0.95 1.89 1.91; O 1.69 -2.23 -0.92; In 2.84 0.86 -0.28; O -1.12 -1.01 2.66; O 1.43 -0.85 2.71; In 2.16 -2.08 1.11", "imaginary_wavenumber_cm⁻¹": 140}, "end": {"metals_about_the_emptied_site": "In3Nb"}, "end_over_the_start_eV": {"r²SCAN": 0.09, "HSE06": 0.09, "DD-PBE0": 0.1, "HISS": 0.2, "HSE06, relaxed": 0.12}, "barrier_eV": {"r²SCAN": 1.33, "HSE06": 1.25, "DD-PBE0": 1.26, "HISS": 1.41, "HSE06, relaxed": 1.24}, "barrier's_range_across_methods": {"eV": 0.16, "percent_of_their_mean": 13}, "zero-point_change_eV": 0.0, "rates": {"100 °C": {"prefactor_THz": 4.4, "log10_of_the_rate_per_second": {"r²SCAN": -5.4, "HSE06": -4.3, "DD-PBE0": -4.4, "HISS": -6.4, "HSE06, relaxed": -4.1}, "range_in_decades": 2.2}, "250 °C": {"prefactor_THz": 4.8, "log10_of_the_rate_per_second": {"r²SCAN": -0.2, "HSE06": 0.6, "DD-PBE0": 0.5, "HISS": -0.9, "HSE06, relaxed": 0.7}, "range_in_decades": 1.6}, "400 °C": {"prefactor_THz": 4.9, "log10_of_the_rate_per_second": {"r²SCAN": 2.7, "HSE06": 3.3, "DD-PBE0": 3.3, "HISS": 2.2, "HSE06, relaxed": 3.4}, "range_in_decades": 1.2}}}]}, {"charge": "0", "start": {"vacant_O_site_in_the_perfect_film": {"its_metals_(and_how_many_O_each_has)": "Nb at 1.79 Å (6 O), In at 2.20 Å (5 O)", "Bader_charge_e": -1.09, "electron's_potential_energy_over_the_mean_at_O_eV": -0.15}, "trapped_electrons": {"of_the_highest_filled_level": "In with 5 O has 26% (and gains 0.67 e), In with 5 O has 12% (and gains 0.28 e)", "closest_of_those_metals": "In–In at 2.83 Å, against 3.51 in the perfect film"}}, "search": "12 relaxations at neighbouring places, 14 NEBs and 13 saddles", "ionising": "It can give electrons to the conduction band. In r²SCAN the lowest such way found has its top 0.00 eV over the start. That is only an upper bound, and has no rate, since the band lies well over its true edge at this k-point.", "hops": "None with a converged saddle and its electrons trapped all the way was found within about 3.5 eV, which doesn't show that there is none.", "notes": ["The search went on past any minimum in which its electrons stayed on the same two metals, or in the same lone pair of a Sn, Sb or Ge, and counted that as its own site."]}], "note_on_the_runs": "A run of rough relaxations has up to four, with the time of all and the steps of the longest.", "run_times": ["rough r²SCAN relaxations of a search, in our DFT code, 6 runs (159 atoms): 395 to 1,952 s each on 4 vCPUs (AMD EPYC, Intel Xeon).", "rough r²SCAN bands, with their saddles and descents, in our DFT code, 24 runs (159 atoms): 293 to 3,454 s each on 4 vCPUs (AMD EPYC, AMD EPYC 9755, Intel Xeon).", "r²SCAN saddle search and single point, in our DFT code, 3 runs (159 atoms): 379 to 401 s each on 8 vCPUs (AMD EPYC, AMD EPYC 9755).", "single points in HSE06, DD-PBE0, HISS, with the search for lower states, in our DFT code, 6 runs (159 atoms): 41 to 66 s each on one H100.", "HSE06 saddle search and single point, in our DFT code, 3 runs (159 atoms): 33 to 49 s each on one H100.", "r²SCAN relaxation and single point, in our DFT code, 4 runs (159 atoms): 240 to 331 s each on 8 vCPUs (AMD EPYC, AMD EPYC 9755).", "HSE06 relaxation and single point, in our DFT code, 3 runs (159 atoms): 23 to 24 s each on one H100.", "the whole cell's rough r²SCAN force constants, by finite differences, in our DFT code, 4 runs (159 atoms): 147 to 177 s each on one H100."]}